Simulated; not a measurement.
{"formula": "V12RhPt3", "space_group": "Pmmm", "property": "Bader charges", "method": {"name": "r²SCAN, with Bader's analysis of the density", "program": "our DFT code", "known_error": "In our tests on over 100 crystals, our DFT code's and VASP's mean charges of an element differed by 0.01 e in the median, and by about 0.3 e at most, in perchlorates, where our DFT code's match a calculation with all the electrons."}, "notes": ["Sites are numbered by element in the order of the structure's list, and are given only where an element's atoms differ by 0.05 e or more.", "A Bader charge is not an oxidation state: in a salt it's usually smaller, and in an alloy it also counts how the atoms share the space.", "Our own script averages the atoms' charges, and gives any maximum of the density on a bond between two like atoms of a non-metal or metalloid to those atoms.", "Electrons between the atoms, as in an electride, count as an atom's unless the density has a maximum there.", "The values leave out spin–orbit coupling.", "The remaining notes are on the crystal's structure and ground state.", "r²SCAN can give a metal moments that are too large, or that the real one lacks, and can choose the wrong order."], "values": {"mean_charges_e": {"V": 0.75, "Rh": -2.01, "Pt": -2.31}, "charges_of_unlike_sites_e": {"V1": 0.72, "V2": 0.77, "V3": 0.72, "V4": 0.77, "V5": 0.74}, "mean_basin_volumes_Å3": {"V": 10.9, "Rh": 20.6, "Pt": 22.5}}, "structure": {"cell": {"a": 4.78, "b": 4.779, "c": 9.561}, "sites": [["V", "2i", 0.2519, 0, 0], ["V", "2j", 0.2495, 0, 0.5], ["V", "2r", 0, 0.5, 0.1238], ["V", "2r", 0, 0.5, 0.3734], ["V", "4v", 0.5, 0.2526, 0.2482], ["Rh", "1f", 0.5, 0.5, 0], ["Pt", "1h", 0.5, 0.5, 0.5], ["Pt", "2q", 0, 0, 0.249]], "relaxed_in": "r²SCAN", "starting_structure": "a guess, made by putting other elements into another crystal's structure, and relaxing or resizing it with learned potentials"}, "ground_state": {"method": "r²SCAN", "program": "our DFT code", "energy_above_hull_meV_per_atom": 3, "magnetic_order": "antiferromagnetic"}, "run_times": {"this_property": ["Our DFT code, r²SCAN single point with Bader charges (16 atoms, 448 k-points, spin-polarised): 3.3 min on 16 vCPUs (AMD EPYC)."]}}